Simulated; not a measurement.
{"material": "P4₂/mnm TaO₂(100) on Pmc2₁ AlGaN₂(100) [wurtzite (11-20)]", "family": "metals on semiconductors and insulators", "design": {"substrate": "AlGaN2", "film": "TaO2", "fit": 1}, "method": "One abrupt interface between two stoichiometric slabs in vacuum, at 0 K, with the film strained to the substrate. Indices are on the axes of each space group's standard setting. Each crystal was relaxed beforehand in r²SCAN+rVV10 in VASP. The learned potential PET-MAD ranked its faces and endings, and with D3 chose the arrangement, and but for magnetic metals and some other magnets set the film's thinning and inner displacements and each slab's far face, which DFT holds as they are. r²SCAN+rVV10 in our DFT code (PAW, 480 eV, dipole correction) relaxed up to 6 Å on each side of the interface, and the same atoms of each slab alone, for up to three pairs of endings. The values are those of the pair with the highest work of separation less the cost of its two cuts, which is the potential's less what the bare slabs gain in DFT. Band edges are those of the unstrained bulk crystals in HSE06, plus any spin–orbit shift from r²SCAN in VASP, lined up by the atoms' potentials in each slab's middle, and followed to the interface along any field there.", "check_against_measurements": {"summary": "The barriers were compared with published measurements on 249 pairs, whatever face was measured and with a pair's two barriers related by its measured gap, and were 0.45 eV off for electrons and 0.53 for holes (root mean square), with the largest misses on wide gaps. Their differences between two substrates under one metal beat predicting none, though for electrons only narrowly without the gaps of over 5 eV, but those between two metals on one substrate didn't: they were 0.44 eV off against 0.38, though 70% of those measured at 0.2 eV or more had the right sign. The works were compared with those of 62 pairs, mostly from liquid drops on ceramics or glass and then raised by 28% (the median by which the solid metals' calculated surface energies exceed their liquids' measured surface tensions), and were 0.76 J/m² too high on average, most of all on nitrides, SiC and diamond, and their differences were worse than predicting none (1.04 against 0.54 J/m²). The dipole is unchecked. Where two metals' barriers were calculated to differ by 0.65 eV or more, the measured difference was typically a third of that, so a ranking of metals is the calculation's, and may not hold in real contacts. The 25 electron barriers that were calculated at 0.6 eV or less, with 1.5 eV or more for holes, were 0.5 eV too low on average. About a fifth of the library was added after this comparison: most of its magnets, ordered alloys and semimetals, every crystal of over 24 atoms, and those with Pr, Nd or a noble gas. Eleven electron barriers with those metals, seven of them Cr's, were then 0.77 eV off, or 0.43 without Cr on BN, which was 2.2 eV too low. Three more were stopped unfinished.", "properties": {"electron barrier": {"bar": "missed, with an error in a change of substrate of 0.63 eV, against a bar of 0.40 and 1.31 for predicting no change", "least_change_taken_as_resolved": "0.65 eV"}, "hole barrier": {"bar": "missed, with an error in a change of substrate of 0.80 eV, against a bar of 0.40 and 1.71 for predicting no change", "least_change_taken_as_resolved": "0.8 eV"}}, "failed": {"a barrier's change between two metals on one substrate": "an error of 0.44 eV, against a bar of 0.40 and 0.38 for predicting no change", "work of separation": "an error in a change of 1.04 J/m², against a bar of 0.45 and 0.54 for predicting no change"}}, "known_limit": "Against measurements of liquid metals on crystals with a gap, this method's works of separation did worse than predicting no change. They are those of ideal, clean faces, and can be many times the measured ones, above all on diamond, SiC and nitrides.", "warnings": ["Under this face, AlGaN₂'s ordered cell has planes with unlike shares of Ga and Al, where a random alloy's are alike. So its bare levels and the values belong to this ordering and ending, and needn't be the alloy's.", "AlGaN₂ is a small ordered cell, which stands for a crystal whose mixed atoms are usually disordered. Its gap and band edges may differ from a random one's by a few tenths of an eV.", "Nothing tests how far the two crystals would react in time, or whether this interface could be grown. Other faces, endings or oxygen contents can give very different values."], "caution": "Some of these results are doubtful; see the notes after them.", "substrate": {"formula": "AlGaN2", "space_group": "Pmc2_1", "lattice_lengths_A": [3.141, 5.435, 5.088], "face": "(100)", "cells_in_the_ending": 1, "outer_planes_before_relaxing": "Al₂N₂, Ga₂N₂ at 1.6 Å", "on_the_relaxed_bare_face": "each element's outermost atom lies at a depth of 0.0 Å for N, 0.2 Å for Al and 1.5 Å for Ga", "hse06_gap_eV": 4.39, "r2scan_rvv10_gap_without_spin_orbit_coupling_eV": 3.55, "spin_orbit_coupling_included": true, "bare_ionisation_energy_eV": 6.69, "bare_electron_affinity_eV": 2.3}, "film": {"formula": "TaO2", "space_group": "P4_2/mnm", "lattice_lengths_A": [4.948, 4.948, 2.853], "face": "(100)", "cells_in_the_ending": 1, "outer_planes_before_relaxing": "O, Ta at 1.1 Å, O at 2.1 Å, O at 2.5 Å", "on_the_relaxed_bare_face": "each element's outermost atom lies at a depth of 0.0 Å for O and 1.4 Å for Ta", "note": "The lattice lengths are the unstrained crystal's, and the bare levels the strained film's.", "bare_work_function_eV": 5.13}, "fit": "2 cells of TaO₂(100) on 1 of AlGaN₂(100), with [010] along [001], in 27.7 Å² and 78 atoms; the film is strained by +2.8% and −4.8% in the plane and +0.3% along its normal", "values": {"electron_barrier_eV": 1.31, "hole_barrier_eV": 3.08, "work_of_separation_J_per_m2": 3.03, "shortest_distance_across_A": 1.75, "interface_dipole_eV": 1.52}, "standard_errors": {}, "definitions": {"electron_barrier_eV": "The substrate's conduction edge less the Fermi level.", "hole_barrier_eV": "The Fermi level less the substrate's valence edge.", "work_of_separation_J_per_m2": "The energy to part the interface into two relaxed slabs, with the film still strained.", "shortest_distance_across_A": "The shortest distance between an atom of the substrate and one of the film.", "interface_dipole_eV": "How far joining raises the film's levels against the substrate's, from where a common vacuum level puts them."}, "search": ["the learned potential PET-MAD, with D3's dispersion, relaxed 32 placings of 2 pairs of endings, and has a work of separation of 2.93 J/m² for this one", "AlGaN₂ ends, before relaxing and in one cell of its face, in Al₂N₂, Ga₂N₂ at 1.6 Å", "TaO₂ ends, before relaxing and in one cell of its face, in O, Ta at 1.1 Å, O at 2.1 Å, O at 2.5 Å", "AlGaN₂'s indices are on its ordered cell's axes, and its (100) is the (11-20) face of its parent wurtzite"], "other_endings": [], "bonding": "shortest distance across 1.75 Å (O–Al, the film's atom first); contacts within 1.17 times their covalent radii and 0.7 Å of both atoms' shortest: O–Al 7.2 per nm² at 1.75–1.81 Å, Ta–N 7.2 per nm² at 2.15–2.30 Å", "structure": {"cell_A": [[5.088, 0.0, 0.0], [0.0, 5.435, 0.0], [0.0, 0.0, 44.8]], "symbols": "Ga Ga N N Al Al N N Ga Ga N N Al Al N N Ga Ga N N Al Al N N Ga Ga N N Al Al N N Ga Ga N N Al Al N N Ga Ga N N Al Al N N O Ta O O Ta O O Ta O O Ta O O Ta O O Ta O O Ta O O Ta O O Ta O O Ta O", "substrate_atoms": 48, "positions_from_the_learned_potential_A": [[4.97, 4.7, 7.32], [2.42, 0.74, 7.32], [3.16, 4.48, 7.14], [0.62, 0.95, 7.14], [2.54, 3.6, 8.64], [0.0, 1.84, 8.65], [0.66, 3.59, 8.67], [3.2, 1.85, 8.67], [5.08, 4.53, 10.27], [2.54, 0.91, 10.27], [3.12, 4.48, 10.25], [0.58, 0.95, 10.25], [2.54, 3.62, 11.82], [5.09, 1.82, 11.82], [0.65, 3.58, 11.82], [3.19, 1.85, 11.82], [5.09, 4.52, 13.39], [2.54, 0.92, 13.39], [3.12, 4.49, 13.39], [0.58, 0.94, 13.39], [2.54, 3.62, 14.96], [5.09, 1.82, 14.96], [0.66, 3.58, 14.96], [3.2, 1.85, 14.96], [5.09, 4.52, 16.53], [2.54, 0.92, 16.53], [3.12, 4.49, 16.53], [0.58, 0.94, 16.53], [2.54, 3.62, 18.1], [5.09, 1.82, 18.1], [0.66, 3.58, 18.1], [3.2, 1.85, 18.1], [5.09, 4.52, 19.65], [2.55, 0.91, 19.66], [3.13, 4.49, 19.68], [0.59, 0.94, 19.67], [2.54, 3.62, 21.22], [5.09, 1.82, 21.19], [0.65, 3.59, 21.26], [3.2, 1.85, 21.27], [5.07, 4.54, 22.81], [2.55, 0.91, 22.83], [3.12, 4.49, 22.8], [0.6, 0.93, 22.75], [2.52, 3.63, 24.34], [0.0, 1.87, 24.17], [0.65, 3.64, 24.43], [3.18, 1.86, 24.48], [3.84, 2.33, 37.66], [3.54, 0.97, 36.31], [2.26, 2.33, 35.52], [4.96, 0.97, 35.05], [0.99, 2.32, 33.91], [2.15, 0.96, 32.9], [4.65, 2.33, 32.56], [3.55, 0.97, 31.44], [2.46, 2.34, 30.33], [5.05, 0.94, 30.17], [0.98, 2.29, 29.02], [2.05, 1.0, 27.8], [4.36, 2.33, 27.91], [3.53, 1.09, 26.51], [0.34, 1.5, 25.85], [3.84, 5.05, 37.66], [3.54, 3.69, 36.31], [2.26, 5.05, 35.52], [4.96, 3.68, 35.05], [0.99, 5.04, 33.91], [2.15, 3.68, 32.9], [4.65, 5.05, 32.56], [3.55, 3.69, 31.44], [2.5, 5.03, 30.28], [5.06, 3.72, 30.12], [1.01, 5.09, 28.98], [1.48, 3.65, 27.58], [4.57, 5.15, 27.62], [4.87, 3.56, 26.37], [3.35, 4.62, 25.61]], "relaxed_positions_A": [[4.97, 4.7, 7.32], [2.42, 0.74, 7.32], [3.16, 4.48, 7.14], [0.62, 0.95, 7.14], [2.54, 3.6, 8.64], [0.0, 1.84, 8.65], [0.66, 3.59, 8.67], [3.2, 1.85, 8.67], [5.08, 4.53, 10.27], [2.54, 0.91, 10.27], [3.12, 4.48, 10.25], [0.58, 0.95, 10.25], [2.54, 3.62, 11.82], [5.09, 1.82, 11.82], [0.65, 3.58, 11.82], [3.19, 1.85, 11.82], [5.09, 4.52, 13.39], [2.54, 0.92, 13.39], [3.12, 4.49, 13.39], [0.58, 0.94, 13.39], [2.54, 3.62, 14.96], [5.09, 1.82, 14.96], [0.66, 3.58, 14.96], [3.2, 1.85, 14.96], [5.09, 4.52, 16.53], [2.54, 0.92, 16.53], [3.12, 4.49, 16.53], [0.58, 0.94, 16.53], [2.54, 3.62, 18.1], [5.09, 1.82, 18.1], [0.66, 3.58, 18.1], [3.2, 1.85, 18.1], [5.09, 4.52, 19.68], [2.55, 0.91, 19.68], [3.13, 4.49, 19.67], [0.59, 0.94, 19.66], [2.55, 3.62, 21.24], [5.09, 1.82, 21.21], [0.65, 3.59, 21.26], [3.2, 1.85, 21.25], [5.08, 4.54, 22.84], [2.57, 0.92, 22.87], [3.13, 4.49, 22.79], [0.61, 0.93, 22.75], [2.55, 3.64, 24.38], [0.02, 1.87, 24.19], [0.67, 3.64, 24.43], [3.22, 1.88, 24.43], [3.9, 2.33, 37.7], [3.6, 0.97, 36.35], [2.32, 2.33, 35.55], [5.02, 0.96, 35.09], [1.05, 2.32, 33.95], [2.21, 0.96, 32.94], [4.71, 2.32, 32.6], [3.61, 0.97, 31.48], [2.48, 2.32, 30.41], [5.09, 0.92, 30.2], [1.04, 2.34, 29.03], [2.12, 1.02, 27.88], [4.43, 2.31, 27.97], [3.58, 1.11, 26.56], [0.38, 1.46, 25.86], [3.9, 5.04, 37.7], [3.6, 3.69, 36.35], [2.32, 5.04, 35.55], [5.02, 3.68, 35.09], [1.05, 5.04, 33.95], [2.21, 3.68, 32.94], [4.71, 5.04, 32.6], [3.61, 3.68, 31.48], [2.56, 5.04, 30.31], [5.07, 3.73, 30.16], [1.05, 5.05, 29.02], [1.55, 3.65, 27.54], [4.6, 5.15, 27.67], [4.89, 3.56, 26.4], [3.4, 4.66, 25.6]], "largest_force_eV_per_A": 0.075}, "notes_on_the_results": {"warnings": ["The joined cell has rearranged, moving an atom of O in TaO₂ by 3.1 Å, and another search could end elsewhere.", "Alone, the slab of TaO₂ has rearranged, moving an atom of O by 1.4 Å. Its bare levels are that slab's, and the work is measured against it."]}, "run_times": ["structure search with the learned potential PET-MAD and D3 (78 atoms): 290 s on 16 vCPUs (AMD EPYC).", "r²SCAN+rVV10 potentials and edges of a bulk crystal in our DFT code (8 atoms): 5 s on 16 vCPUs (AMD EPYC).", "HSE06 band edges of a bulk crystal in our DFT code (8 atoms): 7 s on 16 vCPUs (AMD EPYC).", "r²SCAN+rVV10 relaxation of a slab in our DFT code, 3 runs (30 to 78 atoms): 29 to 254 s each on 16 vCPUs (AMD EPYC).", "r²SCAN+rVV10 single point of a slab in our DFT code, 3 runs (30 to 78 atoms): 26 to 105 s each on 16 vCPUs (AMD EPYC)."]}